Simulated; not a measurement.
{"material": "perovskite BaTiO₃ with 2 Sr for Ba and 2 Zr for Ti in 8 formula units, with its cations in a quasi-random order, stress-free", "wanted": "its energy against competing phases", "series": ["perovskite BaTiO₃ with n times 1 Sr for Ba and 1 Zr for Ti, with its cations in a quasi-random order, stress-free: the share changes", "perovskite BaTiO₃ with 2 M for Ba and 2 Zr for Ti in 8 formula units, with its cations in a quasi-random order, stress-free: M changes", "perovskite BaTiO₃ with 2 Sr for Ba and 2 M for Ti in 8 formula units, with its cations in a quasi-random order, stress-free: M changes", "perovskite BaTiO₃ with 2 Sr for Ba in 8 formula units, made neutral, with its cations in a quasi-random order, stress-free: what makes it neutral changes", "perovskite ATiO₃ with 2 Sr for A and 2 Zr for Ti in 8 formula units, with its cations in a quasi-random order, stress-free: A changes"], "method": "Plane-wave PAW DFT in VASP 6.6.1 (a patched build, r10), at 0 K and without spin, in a neutral periodic cell, Ba₆Sr₂Ti₆Zr₂O₂₄. It has a cutoff of 600 eV, mostly the GW potentials, a correction for Pulay stress, and 8 k-points, moved a quarter of a step off Γ. Its cations' order is the one in that cell whose pair correlations are nearest to a random alloy's. The learned potential PET-MAD searched for distortions from 34 shaken starts, and PBEsol relaxed its lowest 3 minima and went on from the lowest. As the cell repeats, its added Sr and Zr atoms form endless rows of sites under 4 Å apart. Each functional relaxed the atoms and the lattice itself, and went on downhill wherever a vibration at Γ was unstable, alone or with a strain, whose stiffness was taken from the learned potential. So only distortions with this cell's period were tried. PBEsol then relaxed the cell again from the forms into which a field of 1 MV/cm, in any functional, had switched it while storing under a quarter of its work. The forms that the field gave in r²SCAN+rVV10 and the LDA were also relaxed in their own functional. The other functionals relaxed PBEsol's lowest too, and each kept its own lowest. Each other phase has its own search and relaxations, in a cell and on a k-mesh of its own. HSE06's energies are for the r²SCAN+rVV10 structures, as PBEsol's on a fine k-mesh plus the hybrid's change from it on a coarse one.", "definitions": "A formula unit is that of the undoped host, BaTiO₃, with its share of any added or missing atoms. Energies have no zero-point or thermal part, and no surfaces. A cell's framework is the bonds of the cations on Ti's sites, up to 1.3 times each one's mean length. The cell counts as its phase while it keeps most of the ideal framework's bonds, gains few others, and keeps roughly its shape, so it may be tilted, distorted, or rebuilt around a dopant. Coordinations are Hoppe's effective ones. Other compounds of these elements, which weren't tried, may lie lower.", "known_errors": ["These energies have no check against measurements for such oxides.", "In four cases, finer k-meshes moved these energies by up to 1.5 meV per formula unit (6% of that difference), and HSE06's by up to 4 meV (1% of that one).", "A doped cell is one arrangement, and not an average over them. So the arrangement, and the cell's shape, can decide the sign of a change, and of a trend with the share.", "The learned potential slightly favours polar forms. Of the first 135 cells that were searched again from another seed, two ended lower, by 1 and 4 meV per formula unit. "], "a_formula_unit_could_split_into": {"perovskite BaTiO₃": 0.75, "perovskite SrZrO₃": 0.25}, "its energy over the compounds into which it could split, in meV per formula unit": {"r²SCAN+rVV10": 6.7, "PBEsol": 21.6, "LDA": 38.5, "HSE06": -6.6, "methods_agree_on_the_sign": "no"}, "each_phase_in_r²SCAN+rVV10": {"perovskite": {"space_group": "Cm", "a_b_c_A": [4.094, 4.015, 4.015], "volume_per_formula_unit_A3": 65.98, "mean_bond_A_and_coordination": {"Sr": [2.797, 11.3], "Ba": [2.863, 11.8], "Ti": [1.932, 4.9], "Zr": [2.074, 6.0]}, "framework's_bonds": {"ideal": 48, "lost": 0, "new": 0}, "largest_shift_from_an_ideal_site_A": 0.22, "HSE06_gap_eV": 3.96}, "perovskite BaTiO₃": {"space_group": "R3m", "a_b_c_A": [4.005, 4.005, 4.007], "volume_per_formula_unit_A3": 64.27, "mean_bond_A_and_coordination": {"Ba": [2.829, 11.9], "Ti": [1.952, 5.1]}, "framework's_bonds": {"ideal": 24, "lost": 0, "new": 0}, "largest_shift_from_an_ideal_site_A": 0.19, "HSE06_gap_eV": 3.87}, "perovskite SrZrO₃": {"space_group": "Pnma", "a_b_c_A": [4.103, 4.103, 4.095], "volume_per_formula_unit_A3": 68.93, "mean_bond_A_and_coordination": {"Sr": [2.671, 7.8], "Zr": [2.097, 6.0]}, "framework's_bonds": {"ideal": 24, "lost": 0, "new": 0}, "largest_shift_from_an_ideal_site_A": 0.45, "HSE06_gap_eV": 5.35}}, "run_times": ["a search with the learned potential PET-MAD, 3 runs (20 to 40 atoms): 70 to 313 s each on 16 vCPUs (AMD EPYC).", "PBEsol relaxation in VASP, 7 runs (40 atoms): 367 to 1,516 s each on 32 vCPUs (AMD EPYC, Intel Xeon).", "PBEsol forces on displaced atoms in VASP, 11 runs (40 atoms): 1,461 to 2,708 s each on 32 vCPUs (AMD EPYC, Intel Xeon).", "r²SCAN+rVV10 relaxation in VASP, 4 runs (40 atoms): 1,750 to 2,468 s each on 32 vCPUs (AMD EPYC).", "PBEsol permittivity and Born charges by perturbation theory in VASP, 4 runs (40 atoms): 1,668 to 2,548 s each on 32 vCPUs (AMD EPYC).", "r²SCAN+rVV10 forces on displaced atoms in VASP, 11 runs (40 atoms): 1,016 to 1,654 s each on 32 vCPUs (AMD EPYC, Intel Xeon).", "r²SCAN+rVV10 relaxation under constant forces in VASP, 7 runs (40 atoms): 1,220 to 1,948 s each on 32 vCPUs (AMD EPYC, Intel Xeon).", "PBEsol relaxation under constant forces in VASP, 5 runs (40 atoms): 284 to 1,231 s each on 32 vCPUs (AMD EPYC, Intel Xeon).", "LDA relaxation in VASP, 3 runs (40 atoms): 418 to 852 s each on 32 vCPUs (AMD EPYC, Intel Xeon).", "LDA forces on displaced atoms in VASP, 5 runs (40 atoms): 539 to 1,514 s each on 32 vCPUs (AMD EPYC, Intel Xeon).", "LDA permittivity and Born charges by perturbation theory in VASP, 2 runs (40 atoms): 2,560 to 4,639 s each on 32 vCPUs (AMD EPYC, Intel Xeon).", "LDA relaxation under constant forces in VASP, 5 runs (40 atoms): 438 to 1,239 s each on 32 vCPUs (AMD EPYC, Intel Xeon).", "r²SCAN+rVV10 levels on a fine mesh in VASP (40 atoms): 1,036 s on 32 vCPUs (AMD EPYC).", "PBEsol levels on a fine mesh in VASP, 2 runs (40 atoms): 680 to 831 s each on 32 vCPUs (AMD EPYC).", "LDA levels on a fine mesh in VASP (40 atoms): 719 s on 32 vCPUs (AMD EPYC).", "HSE06 single point in VASP, 3 runs (20 to 40 atoms): 410 to 1,197 s each on 32 vCPUs (AMD EPYC).", "dielectric-dependent hybrid single point in VASP (40 atoms): 775 s on 32 vCPUs (Intel Xeon).", "PBEsol relaxation in VASP, 6 runs (20 atoms): 110 to 265 s each on 16 vCPUs (AMD EPYC, Intel Xeon).", "PBEsol forces on displaced atoms in VASP, 4 runs (20 atoms): 511 to 845 s each on 16 vCPUs (AMD EPYC, Intel Xeon).", "r²SCAN+rVV10 relaxation in VASP, 2 runs (20 atoms): 628 to 877 s each on 16 vCPUs (AMD EPYC).", "PBEsol permittivity and Born charges by perturbation theory in VASP, 2 runs (20 atoms): 721 to 1,120 s each on 16 vCPUs (AMD EPYC, Intel Xeon).", "r²SCAN+rVV10 forces on displaced atoms in VASP, 4 runs (20 atoms): 716 to 859 s each on 16 vCPUs (AMD EPYC, Intel Xeon).", "LDA relaxation in VASP, 2 runs (20 atoms): 174 to 265 s each on 16 vCPUs (AMD EPYC, Intel Xeon).", "LDA forces on displaced atoms in VASP, 3 runs (20 atoms): 176 to 689 s each on 16 vCPUs (AMD EPYC).", "PBEsol levels on a fine mesh in VASP, 2 runs (20 atoms): 223 to 291 s each on 16 vCPUs (AMD EPYC)."]}